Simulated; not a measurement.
{"formula": "ZnAlCr4S8", "space_group": "F-43m", "property": "Bader charges", "method": {"name": "r²SCAN, with Bader's analysis of the density", "program": "our DFT code", "known_error": "In our tests on over 100 crystals, our DFT code's and VASP's mean charges of an element differed by 0.01 e in the median, and by about 0.3 e at most, in perchlorates, where our DFT code's match a calculation with all the electrons."}, "notes": ["Sites are numbered by element in the order of the structure's list, and are given only where an element's atoms differ by 0.05 e or more.", "A Bader charge is not an oxidation state: in a salt it's usually smaller, and in an alloy it also counts how the atoms share the space.", "Our own script averages the atoms' charges, and gives any maximum of the density on a bond between two like atoms of a non-metal or metalloid to those atoms.", "Electrons between the atoms, as in an electride, count as an atom's unless the density has a maximum there.", "The remaining notes are on the crystal's structure and ground state.", "Without a U, r²SCAN can turn an insulating sulfide or selenide with moments into a metal, as r²SCAN did GaV₄S₈ in our tests, though most such metals had no gap in HSE06 either.", "r²SCAN can give a metal moments that are too large, or that the real one lacks, and can choose the wrong order."], "values": {"mean_charges_e": {"Zn": 0.96, "Al": 2.32, "Cr": 1.39, "S": -1.11}, "charges_of_unlike_sites_e": {"S1": -1.24, "S2": -0.97}, "mean_basin_volumes_Å3": {"Zn": 13.4, "Al": 5.7, "Cr": 9.8, "S": 24.1}}, "structure": {"cell": {"a": 10.011}, "sites": [["Zn", "4a", 0, 0, 0], ["Al", "4c", 0.25, 0.25, 0.25], ["Cr", "16e", 0.6266, 0.6266, 0.6266], ["S", "16e", 0.3819, 0.3819, 0.3819], ["S", "16e", 0.8659, 0.8659, 0.8659]], "relaxed_in": "r²SCAN", "starting_structure": "a guess, made by putting other elements into another crystal's structure, and relaxing or resizing it with learned potentials"}, "ground_state": {"method": "r²SCAN", "program": "our DFT code", "energy_above_hull_meV_per_atom": 20, "magnetic_order": "ferromagnetic"}, "notes_on_the_results": {"notes": ["The remaining notes are on the crystal's structure and ground state.", "The ground state's Fermi level lies about 0.8 eV above a gap of about 0.9 eV, with 1 electron between them for every 14 atoms."]}, "run_times": {"this_property": ["Our DFT code, r²SCAN single point with Bader charges (14 atoms, 7×7×7 k-mesh, spin-polarised): 68 s on 4 vCPUs (AMD EPYC)."]}}